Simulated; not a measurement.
{"series": "Au clusters on bare InP(110)", "what_changes": "the number of atoms", "about": "These values are gathered from the members' own records, and the series may have further members that aren't given here. A pair of members is compared in the methods that have both. The methods disagree on it if two put it in opposite orders, each by more than any stated margin, and it's otherwise too close to tell if one is within that margin. Signs are counted likewise. A percentage is null where the mean size is within the margin. Agreement between methods doesn't show that they're right.", "quantities": [{"quantity": "heaped less flat, for the whole cluster (positive if flat is lower), in eV", "methods_and_checks": ["Slab DFT in our DFT code, on the lowest flat and heaped clusters that a search with learned potentials and DFT found. Each semilocal method relaxed those, and any hybrid's or VASP's values are single points. A positive binding is a gain. One that breaks or much stretches a bond of the slab counts as reacted, and is used only where no other was found, or where most clusters react. A cluster is heaped if an atom sits on top of others, or stands over 1.2 Å above one and clearly further from the slab, so an upright one counts. Any other is called flat, and can be tilted, puckered or even three-dimensional. Either may be a saddle. This method missed our own marks against measurements. In r²SCAN+rVV10, dimers' binding on metals had a median error of 47% (0.09 eV; always guessing the measured median gives 34%), too strong in 6 of 14, with the right sign in 10 of 11 changes over 0.1 eV. Lone atoms' binding, nearly all on metals, had a median error of 26% (0.53 eV; always guessing the measured median gives 15%), too strong in 21 of 26, with the right sign in 48 of 62 changes over 0.1 eV. Whether the flat cluster of six is the lower gave the observed wetting in 50 of 59 pairs, and wrongly said 'wets' in 9 and 'does not wet' in 0, while guessing that metals alone are wetted gets 50. No nitride, silica or passivated face was among these. The search can miss a form's lowest cluster, and the slab, its mesh or a sheet's cell can be too small. A search of twice the effort from another seed, on 25 random pairs whose surface mostly stays intact, ended over 0.1 eV lower for 8 of 129 structures and as much higher for 1 (by at most 1.2 eV, or 11% of that one's binding against free atoms). It found 6 forms that the first hadn't, and missed 3. With a denser mesh (and a metal one layer thicker) or a wider sheet, the binding per atom of 12 clusters of four against free atoms moved by at most 0.09 eV (2%). Heaped less flat moved by at most 0.11 eV (10% of its mean size), but for one case whose new search missed the lowest heap, by 2.0 eV."], "members": [{"member": "2 atoms", "note": "Its own record lists doubts.", "r²SCAN+rVV10": 1.69, "PBEsol": 1.63, "HSE06+D3(BJ)": 1.69}, {"member": "4 atoms", "note": "Its flat form's atoms differ in height by 1.2 Å, so that form isn't a level layer. A reacted structure lies 0.5 eV lower in r²SCAN+rVV10. Its own record lists doubts.", "r²SCAN+rVV10": 0.74, "PBEsol": 0.67, "rev-vdW-DF2": 0.59, "HSE06+D3(BJ)": 0.76}, {"member": "5 atoms", "note": "Its flat form's atoms differ in height by 1.1 Å, so that form isn't a level layer. A reacted structure lies 0.4 eV lower in r²SCAN+rVV10. Its own record lists doubts.", "r²SCAN+rVV10": 0.74, "PBEsol": 0.67, "rev-vdW-DF2": 0.61}, {"member": "6 atoms", "note": "Its flat form's atoms differ in height by 1.0 Å, so that form isn't a level layer. A reacted structure lies 0.9 eV lower in r²SCAN+rVV10. Its own record lists doubts.", "r²SCAN+rVV10": 0.27, "PBEsol": 0.45, "rev-vdW-DF2": 0.16, "HSE06+D3(BJ)": 0.26}], "agreement": {"margin": 0.05, "all methods": {"on_each_member's_sign": {"agree": 4, "disagree": 0}, "on_each_pair's_order": {"agree": 5, "disagree": 0, "too_close_to_tell": 1}}, "PBEsol against r²SCAN+rVV10": {"on_each_member's_sign": {"agree": 4, "disagree": 0}, "on_each_pair's_order": {"agree": 5, "disagree": 0, "too_close_to_tell": 1}, "mean_difference": -0.005, "mean_absolute_difference_as_percent_of_the_mean_size": 11.0, "mean_absolute_difference_in_changes_between_members_as_percent_of_their_mean_size": 17.8}, "HSE06+D3(BJ) against r²SCAN+rVV10": {"on_each_member's_sign": {"agree": 3, "disagree": 0}, "on_each_pair's_order": {"agree": 3, "disagree": 0}, "mean_difference": 0.00333, "mean_absolute_difference_as_percent_of_the_mean_size": 1.1, "mean_absolute_difference_in_changes_between_members_as_percent_of_their_mean_size": 2.1}, "rev-vdW-DF2 against r²SCAN+rVV10": {"on_each_member's_sign": {"agree": 3, "disagree": 0}, "on_each_pair's_order": {"agree": 2, "disagree": 0, "too_close_to_tell": 1}, "mean_difference": -0.13, "mean_absolute_difference_as_percent_of_the_mean_size": 22.3, "mean_absolute_difference_in_changes_between_members_as_percent_of_their_mean_size": 8.5}}}, {"quantity": "binding of the last atom, against a lone adatom, in eV", "methods_and_checks": ["Slab DFT in our DFT code, on the lowest flat and heaped clusters that a search with learned potentials and DFT found. Each semilocal method relaxed those, and any hybrid's or VASP's values are single points. A positive binding is a gain. One that breaks or much stretches a bond of the slab counts as reacted, and is used only where no other was found, or where most clusters react. A cluster is heaped if an atom sits on top of others, or stands over 1.2 Å above one and clearly further from the slab, so an upright one counts. Any other is called flat, and can be tilted, puckered or even three-dimensional. Either may be a saddle. This method missed our own marks against measurements. In r²SCAN+rVV10, dimers' binding on metals had a median error of 47% (0.09 eV; always guessing the measured median gives 34%), too strong in 6 of 14, with the right sign in 10 of 11 changes over 0.1 eV. Lone atoms' binding, nearly all on metals, had a median error of 26% (0.53 eV; always guessing the measured median gives 15%), too strong in 21 of 26, with the right sign in 48 of 62 changes over 0.1 eV. Whether the flat cluster of six is the lower gave the observed wetting in 50 of 59 pairs, and wrongly said 'wets' in 9 and 'does not wet' in 0, while guessing that metals alone are wetted gets 50. No nitride, silica or passivated face was among these. The search can miss a form's lowest cluster, and the slab, its mesh or a sheet's cell can be too small. A search of twice the effort from another seed, on 25 random pairs whose surface mostly stays intact, ended over 0.1 eV lower for 8 of 129 structures and as much higher for 1 (by at most 1.2 eV, or 11% of that one's binding against free atoms). It found 6 forms that the first hadn't, and missed 3. With a denser mesh (and a metal one layer thicker) or a wider sheet, the binding per atom of 12 clusters of four against free atoms moved by at most 0.09 eV (2%). Heaped less flat moved by at most 0.11 eV (10% of its mean size), but for one case whose new search missed the lowest heap, by 2.0 eV."], "members": [{"member": "2 atoms", "note": "Its own record lists doubts.", "r²SCAN+rVV10": 1.1, "PBEsol": 1.16, "rev-vdW-DF2": 0.97, "HSE06+D3(BJ)": 1.19}, {"member": "3 atoms", "note": "Its own record lists doubts.", "r²SCAN+rVV10": 0.51, "PBEsol": 0.62, "rev-vdW-DF2": 0.49}, {"member": "4 atoms", "note": "Its flat form's atoms differ in height by 1.2 Å, so that form isn't a level layer. A reacted structure lies 0.5 eV lower in r²SCAN+rVV10. Its own record lists doubts.", "r²SCAN+rVV10": 0.72, "PBEsol": 0.57, "rev-vdW-DF2": 0.59}, {"member": "5 atoms", "note": "Its flat form's atoms differ in height by 1.1 Å, so that form isn't a level layer. A reacted structure lies 0.4 eV lower in r²SCAN+rVV10. Its own record lists doubts.", "r²SCAN+rVV10": 0.63, "PBEsol": 0.56, "rev-vdW-DF2": 0.55}, {"member": "6 atoms", "note": "Its flat form's atoms differ in height by 1.0 Å, so that form isn't a level layer. A reacted structure lies 0.9 eV lower in r²SCAN+rVV10. Its own record lists doubts.", "r²SCAN+rVV10": 0.89, "PBEsol": 1.13, "rev-vdW-DF2": 0.68}], "agreement": {"margin": 0.05, "all methods": {"on_each_member's_sign": {"agree": 5, "disagree": 0}, "on_each_pair's_order": {"agree": 6, "disagree": 1, "too_close_to_tell": 3}}, "PBEsol against r²SCAN+rVV10": {"on_each_member's_sign": {"agree": 5, "disagree": 0}, "on_each_pair's_order": {"agree": 6, "disagree": 1, "too_close_to_tell": 3}, "mean_difference": 0.038, "mean_absolute_difference_as_percent_of_the_mean_size": 16.4, "mean_absolute_difference_in_changes_between_members_as_percent_of_their_mean_size": 66.7}, "rev-vdW-DF2 against r²SCAN+rVV10": {"on_each_member's_sign": {"agree": 5, "disagree": 0}, "on_each_pair's_order": {"agree": 9, "disagree": 0, "too_close_to_tell": 1}, "mean_difference": -0.114, "mean_absolute_difference_as_percent_of_the_mean_size": 14.8, "mean_absolute_difference_in_changes_between_members_as_percent_of_their_mean_size": 29.9}}}, {"quantity": "energy per atom over the bulk metal, in eV", "methods_and_checks": ["Slab DFT in our DFT code, on the lowest flat and heaped clusters that a search with learned potentials and DFT found. Each semilocal method relaxed those, and any hybrid's or VASP's values are single points. A positive binding is a gain. One that breaks or much stretches a bond of the slab counts as reacted, and is used only where no other was found, or where most clusters react. A cluster is heaped if an atom sits on top of others, or stands over 1.2 Å above one and clearly further from the slab, so an upright one counts. Any other is called flat, and can be tilted, puckered or even three-dimensional. Either may be a saddle. This method missed our own marks against measurements. In r²SCAN+rVV10, dimers' binding on metals had a median error of 47% (0.09 eV; always guessing the measured median gives 34%), too strong in 6 of 14, with the right sign in 10 of 11 changes over 0.1 eV. Lone atoms' binding, nearly all on metals, had a median error of 26% (0.53 eV; always guessing the measured median gives 15%), too strong in 21 of 26, with the right sign in 48 of 62 changes over 0.1 eV. Whether the flat cluster of six is the lower gave the observed wetting in 50 of 59 pairs, and wrongly said 'wets' in 9 and 'does not wet' in 0, while guessing that metals alone are wetted gets 50. No nitride, silica or passivated face was among these. The search can miss a form's lowest cluster, and the slab, its mesh or a sheet's cell can be too small. A search of twice the effort from another seed, on 25 random pairs whose surface mostly stays intact, ended over 0.1 eV lower for 8 of 129 structures and as much higher for 1 (by at most 1.2 eV, or 11% of that one's binding against free atoms). It found 6 forms that the first hadn't, and missed 3. With a denser mesh (and a metal one layer thicker) or a wider sheet, the binding per atom of 12 clusters of four against free atoms moved by at most 0.09 eV (2%). Heaped less flat moved by at most 0.11 eV (10% of its mean size), but for one case whose new search missed the lowest heap, by 2.0 eV."], "members": [{"member": "2 atoms", "note": "Its own record lists doubts.", "r²SCAN+rVV10": 0.65, "PBEsol": 0.56, "rev-vdW-DF2": 0.52}, {"member": "3 atoms", "note": "Its own record lists doubts.", "r²SCAN+rVV10": 0.67, "PBEsol": 0.54, "rev-vdW-DF2": 0.52}, {"member": "4 atoms", "note": "Its flat form's atoms differ in height by 1.2 Å, so that form isn't a level layer. A reacted structure lies 0.5 eV lower in r²SCAN+rVV10. Its own record lists doubts.", "r²SCAN+rVV10": 0.62, "PBEsol": 0.55, "rev-vdW-DF2": 0.49}, {"member": "5 atoms", "note": "Its flat form's atoms differ in height by 1.1 Å, so that form isn't a level layer. A reacted structure lies 0.4 eV lower in r²SCAN+rVV10. Its own record lists doubts.", "r²SCAN+rVV10": 0.61, "PBEsol": 0.55, "rev-vdW-DF2": 0.48}, {"member": "6 atoms", "note": "Its flat form's atoms differ in height by 1.0 Å, so that form isn't a level layer. A reacted structure lies 0.9 eV lower in r²SCAN+rVV10. Its own record lists doubts.", "r²SCAN+rVV10": 0.56, "PBEsol": 0.46, "rev-vdW-DF2": 0.46}], "agreement": {"margin": 0.04, "all methods": {"on_each_member's_sign": {"agree": 5, "disagree": 0}, "on_each_pair's_order": {"agree": 2, "disagree": 0, "too_close_to_tell": 8}}, "PBEsol against r²SCAN+rVV10": {"on_each_member's_sign": {"agree": 5, "disagree": 0}, "on_each_pair's_order": {"agree": 4, "disagree": 0, "too_close_to_tell": 6}, "mean_difference": -0.09, "mean_absolute_difference_as_percent_of_the_mean_size": 14.5, "mean_absolute_difference_in_changes_between_members_as_percent_of_their_mean_size": 65.4}, "rev-vdW-DF2 against r²SCAN+rVV10": {"on_each_member's_sign": {"agree": 5, "disagree": 0}, "on_each_pair's_order": {"agree": 2, "disagree": 0, "too_close_to_tell": 8}, "mean_difference": -0.128, "mean_absolute_difference_as_percent_of_the_mean_size": 20.6, "mean_absolute_difference_in_changes_between_members_as_percent_of_their_mean_size": 38.5}}}]}